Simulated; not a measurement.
{"material": "P-3m1 GeSb₄Te₇(0001) on R-3c Fe₂O₃(0001)", "family": "junctions of semiconductors and insulators", "design": {"substrate": "Fe2O3", "film": "GeSb4Te7", "fit": 1}, "method": "Our DFT code. r²SCAN+rVV10 with PAW at 480 eV and a dipole correction, on two stoichiometric slabs that meet at one interface, in vacuum. A metal's slab is about 12 Å thick, and another's about 18 to 22 Å, or less in the densest crystals. The learned potential PET-MAD, with D3, thins the strained film, relaxes each slab's far face, and searches the placings of a few stored endings. It moves a magnetic metal, and some other magnets, only as a whole, and those thin as a usual metal does. For up to three pairs of endings, DFT then relaxes up to 6 Å on each side of the interface, with the rest of the film rigid, and the same atoms of each slab alone. The values are those of the pair with the highest work of separation less the cost of its two cuts, which is the potential's less what the bare slabs gain in DFT. Band edges are the unstrained bulk crystals' in HSE06, plus spin–orbit shifts from r²SCAN in VASP where an element is as heavy as Cu (in a magnet, only with Se, Br, Te or I). They are lined up by the atoms' potentials in each slab's middle, and followed to the interface along any field there. Where a metal's carriers enter r²SCAN's own bands, they are read just behind the relaxed atoms. The crystals were relaxed once beforehand in VASP's r²SCAN+rVV10, and PET-MAD ranked their faces.", "check_against_measurements": {"summary": "The valence offsets were compared with published measurements on 103 pairs, whatever face was measured, and the conduction offsets on 40, many of them derived from measured gaps. They were 0.91 and 0.93 eV off (root mean square). Half of the valence offsets were within 0.38 eV, but 19 missed by over 1 eV, and the worst by 3.9 eV. Sorted afterwards, those with a face that is said to be made neutral by a partly filled plane, or with a warning of a field, did no better than predicting no change, and those with a gap of over 6 eV were about 1.2 eV off. The work and the dipole are unchecked. About a fifth of the library was added after this comparison: most of its magnets, ordered alloys and semimetals, every crystal of over 24 atoms, and those with Pr, Nd or a noble gas.", "properties": {"valence offset": {"bar": "missed, with a mean error in a change of 0.92 eV, against a bar of 0.35 and 1.76 for predicting no change", "least_change_taken_as_resolved": "0.95 eV"}, "conduction offset": {"bar": "missed, with a mean error in a change of 0.70 eV, against a bar of 0.35 and 1.42 for predicting no change", "least_change_taken_as_resolved": "0.95 eV"}}}, "known_limit": "Our DFT code often warns that a k-mesh, which is shifted off Γ, lacks the crystal's symmetry. For 107 bulk crystals with that warning, the HSE06 gaps were within 0.1 eV of VASP's. Its effect on the slabs is untested.", "no_result": "The band edges of bulk GeSb₄Te₇ couldn't be calculated, so no DFT was run on the interface. The electrons did not reach self-consistency.", "run_times": ["r²SCAN+rVV10 potentials and edges of a bulk crystal in our DFT code, 2 runs (10 to 12 atoms): 8 to 17 s each on 16 vCPUs (AMD EPYC).", "HSE06 band edges of a bulk crystal in our DFT code, 2 runs (10 to 12 atoms): 16 to 36 s each on 16 vCPUs (AMD EPYC).", "a step, with no result: 393 s on 16 vCPUs (AMD EPYC).", "structure search with the learned potential PET-MAD and D3 (198 atoms): 384 s on 16 vCPUs (Intel Xeon)."]}